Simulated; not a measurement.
{"formula": "MgGa4O7", "space_group": "C2/c", "property": "surface energy and band edges", "of": {"face": "(1 0 0)", "termination": "O, with Ga at 0.64 Å beneath it as cut"}, "method": {"name": "r²SCAN on a slab", "program": "dft"}, "notes": ["The cut breaks 8.3 Ga–O (1.88 Å) bonds per nm², for the two new faces together.", "The slab is bare and stoichiometric. A learned potential (PET-OMat) chose its cut and starting positions, from which r²SCAN relaxed it.", "The remaining notes are on the crystal's structure and ground state.", "The gap in r²SCAN is typically 20 to 30% too narrow, by our tests."], "caution": "Some of these results are doubtful; see the notes after them.", "structure": {"cell": {"a": 12.581, "b": 8.856, "c": 5.471, "beta": 104.97}, "sites": [["Mg", "4e", 0, 0.2194, 0.25], ["Ga", "8f", 0.1212, 0.4359, 0.7133], ["Ga", "8f", 0.1465, 0.0836, 0.8319], ["O", "4e", 0, 0.4541, 0.25], ["O", "8f", 0.1014, 0.2414, 0.6141], ["O", "8f", 0.1053, 0.0849, 0.1302], ["O", "8f", 0.1994, 0.4364, 0.0553]], "relaxed_in": "r²SCAN", "starting_structure": "a guess, made by putting other elements into another crystal's structure, and relaxing or resizing it with learned potentials", "slab": {"atoms": 48, "thickness_A": 12.2, "surface_cell": {"a": 5.47, "b": 8.86, "gamma": 90.0}}}, "values": {"surface_energy_J_per_m2": null, "ionisation_energy_eV": null, "electron_affinity_eV": null}, "ground_state": {"method": "r²SCAN", "program": "dft", "energy_above_hull_meV_per_atom": 41, "magnetic_order": "none"}, "notes_on_the_results": {"notes": ["More than 3.5 Å below the face, neighbouring atoms move 0.5 Å against each other as the slab relaxes, so it may no longer be a piece of this crystal. So its figures are unreliable, and none is given as a value."], "on_the_method": {"known_error": "None applies, since it gives no value."}}, "run_times": {"this_property": ["The learned potential PET-OMat, first guess at the structure, which DFT may not use (24 atoms): 9 s on 4 vCPUs (AMD EPYC).", "The learned potential PET-OMat, screening and relaxations of candidate slabs, 4 runs: from 1.8 min (at most 128 atoms, 1 face) to 12 min (at most 128 atoms, 14 faces) on 16 vCPUs, summing to 21 min.", "r²SCAN relaxation in a fixed cell, 5 runs (cell with vacuum): from 13 s (48 atoms, 6 k-points, 6 steps) to 73 s (144 atoms, 4 k-points, 7 steps) on 16 vCPUs (AMD EPYC), summing to 3.4 min.", "r²SCAN single point, 7 runs (cell with vacuum): from 14 s (72 atoms, 4 k-points) to 72 s (144 atoms, 6 k-points) on 16 vCPUs (AMD EPYC), summing to 3.7 min.", "r²SCAN single point, 3 runs (24 atoms): from 15 s (54 k-points) to 25 s (48 k-points) on 4 vCPUs (AMD EPYC), summing to 55 s.", "r²SCAN single point with band energies, 2 runs (6 k-points, bands at 17 k-points, cell with vacuum): 83 s (120 atoms) and 2.5 min (144 atoms) on 16 vCPUs (AMD EPYC).", "r²SCAN single point with band energies, 2 runs (24 atoms, bands at 1 k-point): 9 s (30 k-points) and 9 s (36 k-points) on 4 vCPUs (AMD EPYC).", "HSE06 single point with band energies (24 atoms, 30 k-points, bands at 2 k-points): 36 s on 16 vCPUs (AMD EPYC).", "HSE06 single point, 2 runs (4 k-points, cell with vacuum): 1.9 min (72 atoms) and 3.3 min (96 atoms) on 16 vCPUs (AMD EPYC).", "Together these used 10 vCPU-hours.", "These runs were for 3 cuts of its faces together."]}}